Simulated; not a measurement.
{"film": "amorphous In–Sn–Zn oxide (In:Sn:Zn = 1:1:1)", "defect": "an oxygen vacancy", "series": "Oxygen vacancies in amorphous In–Sn–Zn oxide (In:Sn:Zn = 1:1:1), from site to site", "method": "Plane-wave PAW DFT in our DFT code, at the one k-point (¼, ¼, ¼) and at the film's own fixed lattice. r²SCAN found the structures, with the middle of a smooth cutoff at 330 eV in the searches and then at 540 eV. HSE06, DD-PBE0 and HISS are single points at those structures, at 510 eV. DD-PBE0 has 1/ε∞ = 0.256 of exact exchange, by the film's calculated ε∞, and HISS is a double range-separated hybrid. An even number of electrons was relaxed without spin, and then tested for a lower magnetic state in r²SCAN, but in the hybrids only at saddles with a narrow gap. \"HSE06, relaxed\" is no single point, but has each structure converged again in HSE06. At each charge DFT relaxed starting structures about the site, and for a full shell that stayed there a learned potential proposed more. The lowest form at the site was taken, which needn't be the lowest in the cell. Where hops were searched, it then settled, step by step, into any lower minimum that it reaches with its electrons kept, either over less than 0.2 eV or, if that minimum is no hop away, by a way no higher than its lowest hop. Values are for the settled form unless they say otherwise. A vacancy lies at that O site of the perfect film which is left over when all O are matched to those by the least movement, so it can move while trapped electrons stay on some of the same metals. An ionised one often settles at another site, and its main level then includes that move. Annealing, which wasn't done, would let an ionised one find lower sites and the glass close up further about it, and so raise its levels. Where no other start held two electrons, some moved metals or an O by 1 to 3 Å to make room for them, and how fast such a form arises is unknown. A hop moves an O or H by over 1.5 Å to another site, or changes what an H is bonded to. It keeps any trapped electrons at every minimum and saddle on its way, and in r²SCAN has a barrier back of at least 0.15 eV. Its barrier is r²SCAN's highest saddle over the start, with no zero-point energy or correction for images. Where it has several, those within 0.1 eV of that one were tested too, and some lower ones, as where its prefactor is large. Its rate adds the waiting time over any of them that lengthens the wait by a quarter or more in some method. An untested one may still be the slowest. A rate is along that one way, and counts no time in any minimum but the start. A hop's end may fall further. A single hop may be undone, so these aren't the activation energies of diffusion. Climbing-image nudged elastic bands (NEBs) ran towards the likeliest neighbouring minima. A saddle was sought at each hump, and any that converged was relaxed down both sides, until saddles, or NEBs with no hump, joined the two ends, or a few rounds had run. The lowest hops found are given, with each sort of end in turn. Rates are from harmonic transition-state theory with quantum modes and no thermal expansion, times Skodje and Truhlar's tunnelling factor for a parabolic barrier. A prefactor is one saddle's rate divided by exp(−barrier/kT), so it includes the zero-point energy, which the barrier leaves out. Every method's rate has r²SCAN's prefactor, in which any other mode within 15 cm⁻¹ of zero counts as 15. The modes are the whole cell's, at the lower cutoff. Structures and charges are r²SCAN's. A metal counts as bonded to O and to H within 2.65 and 2.45 Å for In, 2.6 and 2.35 Å for Sn and 2.5 and 2.25 Å for Zn. A bond to O is broken or made if it passes that by 0.15 Å on both sides. Coordinates are in Å from the O, the vacant site, the H or the middle of two H.", "film's_making": "The film is modelled by 6 cubic and periodic cells of 150 atoms, with no surface and no hydrogen of their own. They're fully oxidised (In at +3, Sn at +4, Zn at +2), so no cation dopes them, and they have no carriers. A learned potential cooled each from a melt, at 30 K/ps from 1,900 to 700 K, at no pressure. Its cations began mixed at random, and cells so small can't show whether they would separate. 1 more of this film's cells was dropped for beginning to crystallise. r²SCAN relaxed the cells to zero pressure, though a cube keeps a shear stress, mostly of 1 to 2 GPa, and aged them: it put a vacancy (neutral, and +2) or a proton at each O, or a hydride beside each metal atom, relaxed, undid that and relaxed again, and kept forms that were over 0.04 eV lower with no O–O or metal–metal bond. A wider search can still find lower ones. A sputtered or ALD film isn't made so, and its structure may differ.", "known_errors": "A random sample of defects was repeated, across some tens of amorphous oxides of In or Sn with various other cations. At the same structures, 55 r²SCAN barriers differed in VASP by 0.04 eV (root mean square; 5% of their mean). Against the RPA at the same structures, 227 barriers differed by 14% of their mean in r²SCAN, 8% in HSE06, 7% in DD-PBE0 and 18% in HISS (root mean squares). On average r²SCAN's were 7% lower, and HISS's 7% higher. The following tests are of the same methods in amorphous In–Ga–Zn oxides, and not in this film. At 34 sites r²SCAN's search was repeated with twice the effort and another seed. Of their 50 lowest barriers, 37 stayed within 0.05 eV. The rest moved by a median of 24%, and three several-fold, mostly as the defect began in another form. At the full cutoff and with opposite finite differences, 12 hops' r²SCAN prefactors moved by 0.08 of a decade (root mean square; 20%), but the harmonic approximation itself wasn't tested. Converged again in cells eight times as large, in r²SCAN at the lower cutoff, 61 barriers moved by 0.10 eV (root mean square; 12% of their mean), and most where the defect rearranges the film widely. Nine more had saddles whose filled level lay over r²SCAN's conduction edge or within 0.3 eV of it, and at least four of those ionised. Even with their electrons kept at the defect, the nine fell by 25% on average (17% in HSE06 at those structures), and two by over 75%. ", "lab_check": "Nothing that this method gives for defects in this film has been checked against measurements. Against six measured amorphous oxides with Sn or Mg, HSE06's gaps were on average 31% too narrow, and HISS's and DD-PBE0's 12 and 15% off (root mean squares). What follows is of the same method in oxides of In, Ga and Zn alone. We found no measured barrier or rate that is known to be this defect's, so these values are unchecked. Models of films' anneals and transistors' drift that were built on like calculations have missed their tests against measurements.", "cell": {"atoms": "In20 Sn20 Zn20 O90", "side_Å": 12.47, "film's_density_g/cm³": 6.49}, "site": "cell 5, site 131 (InSn2), an O that was chosen at random, apart from its cell's others", "charges": [{"charge": "+2", "start": {"vacant_O_site_in_the_perfect_film": {"its_metals_(and_how_many_O_each_has)": "Sn at 2.04 Å (6 O), Sn at 2.07 Å (6 O), In at 2.15 Å (5 O)", "Bader_charge_e": -1.3, "electron's_potential_energy_over_the_mean_at_O_eV": 0.18}}, "search": "11 relaxations at neighbouring places, 17 NEBs and 18 saddles", "hops": [{"hop": "the vacancy moves", "saddles_on_the_way": 1, "film's_change": {"furthest_move": "O by 1.97 Å", "move_over_0.5_Å": "1 O", "bonds_broken": "1 In–O and 1 Zn–O", "bonds_made": "1 Sn–O"}, "saddle": {"its_unstable_mode_moves_most": "O", "moving_O's_metals": "Sn at 1.97 Å (5 O), In at 2.03 Å (4 O)", "atoms_within_3.5_Å_of_the_moving_O_xyz": "O 0.00 0.00 0.00; Sn -0.43 1.53 -1.16; In -1.16 -1.56 0.56; Zn 2.11 -0.25 -1.45; O 1.70 1.75 -0.89; O -2.34 0.73 -1.25; O 1.90 0.67 1.89; O 0.55 -2.21 1.70; Sn 0.22 1.39 2.81; O 2.79 -1.52 -0.15; Sn 2.39 -1.31 1.82; O -0.96 -3.17 -0.66; O -1.20 3.24 -0.41", "imaginary_wavenumber_cm⁻¹": 136}, "end": {"metals_about_the_emptied_site": "In2SnZn"}, "end_over_the_start_eV": {"r²SCAN": -0.54, "HSE06": -0.47, "DD-PBE0": -0.47, "HISS": -0.45}, "barrier_eV": {"r²SCAN": 0.23, "HSE06": 0.24, "DD-PBE0": 0.24, "HISS": 0.28}, "barrier's_range_across_methods": {"eV": 0.05, "percent_of_their_mean": 22}, "zero-point_change_eV": -0.01, "rates": {"100 °C": {"prefactor_THz": 3.0, "log10_of_the_rate_per_second": {"r²SCAN": 9.4, "HSE06": 9.3, "DD-PBE0": 9.3, "HISS": 8.7}, "range_in_decades": 0.7}, "250 °C": {"prefactor_THz": 2.9, "log10_of_the_rate_per_second": {"r²SCAN": 10.3, "HSE06": 10.2, "DD-PBE0": 10.2, "HISS": 9.7}, "range_in_decades": 0.5}, "400 °C": {"prefactor_THz": 2.8, "log10_of_the_rate_per_second": {"r²SCAN": 10.8, "HSE06": 10.7, "DD-PBE0": 10.7, "HISS": 10.3}, "range_in_decades": 0.4}}, "notes": ["At the end, relaxing in HSE06 led to another structure, with a move of 0.7 Å, so that has no value."]}, {"hop": "the vacancy moves", "saddles_on_the_way": 1, "film's_change": {"furthest_move": "O by 2.88 Å", "move_over_0.5_Å": "8 O, 1 Zn, 3 In and 1 Sn", "bonds_broken": "5 In–O, 1 Sn–O and 4 Zn–O", "bonds_made": "5 In–O, 3 Sn–O and 1 Zn–O"}, "saddle": {"its_unstable_mode_moves_most": "O", "moving_O's_metals": "Sn at 1.95 Å (5 O), Zn at 1.96 Å (5 O), Zn at 2.26 Å (5 O)", "atoms_within_3.5_Å_of_the_moving_O_xyz": "O 0.00 0.00 0.00; Sn 0.78 -0.78 -1.61; Zn -0.30 1.62 1.06; Zn -2.10 0.04 -0.82; O -1.24 -1.59 -1.57; O -0.57 0.17 2.62; O 1.97 1.02 1.54; Sn 1.24 -0.71 2.37; O -2.28 1.45 0.72; O 2.80 -0.51 -1.22; O 1.10 2.36 -1.74", "imaginary_wavenumber_cm⁻¹": 109}, "end": {"metals_about_the_emptied_site": "Sn2Zn2"}, "end_over_the_start_eV": {"r²SCAN": 0.23, "HSE06": 0.39, "DD-PBE0": 0.4, "HISS": 0.56}, "barrier_eV": {"r²SCAN": 1.14, "HSE06": 1.23, "DD-PBE0": 1.24, "HISS": 1.37}, "barrier's_range_across_methods": {"eV": 0.23, "percent_of_their_mean": 18}, "zero-point_change_eV": -0.01, "rates": {"100 °C": {"prefactor_THz": 2.1, "log10_of_the_rate_per_second": {"r²SCAN": -3.1, "HSE06": -4.3, "DD-PBE0": -4.4, "HISS": -6.1}, "range_in_decades": 3.1}, "250 °C": {"prefactor_THz": 2.0, "log10_of_the_rate_per_second": {"r²SCAN": 1.3, "HSE06": 0.4, "DD-PBE0": 0.4, "HISS": -0.9}, "range_in_decades": 2.2}, "400 °C": {"prefactor_THz": 2.0, "log10_of_the_rate_per_second": {"r²SCAN": 3.8, "HSE06": 3.1, "DD-PBE0": 3.1, "HISS": 2.1}, "range_in_decades": 1.7}}}, {"hop": "the vacancy moves", "saddles_on_the_way": 2, "film's_change": {"furthest_move": "O by 2.00 Å", "move_over_0.5_Å": "7 O, 1 Zn and 2 In", "bonds_broken": "7 In–O, 1 Sn–O and 5 Zn–O", "bonds_made": "4 In–O and 3 Zn–O"}, "saddle": {"its_unstable_mode_moves_most": "O", "moving_O's_metals": "Sn at 1.99 Å (5 O), Zn at 2.00 Å (4 O), In at 2.33 Å (5 O), Sn at 2.44 Å (6 O)", "atoms_within_3.5_Å_of_the_moving_O_xyz": "O 0.00 0.00 0.00; Sn 1.02 1.68 0.28; Zn -1.72 -0.09 1.01; In -0.24 -1.14 -2.02; Sn 0.84 -2.09 0.95; O -1.16 -2.03 0.86; O 1.49 -1.97 -0.99; O -0.76 2.60 0.46; O 2.69 0.94 -0.68; O -2.30 -1.20 -1.44; O 2.58 -1.12 1.37; O 1.75 1.58 2.11", "imaginary_wavenumber_cm⁻¹": 72}, "end": {"metals_about_the_emptied_site": "Sn2Zn"}, "end_over_the_start_eV": {"r²SCAN": 0.94, "HSE06": 0.92, "DD-PBE0": 0.93, "HISS": 0.98}, "barrier_eV": {"r²SCAN": 1.22, "HSE06": 1.27, "DD-PBE0": 1.28, "HISS": 1.43}, "barrier's_range_across_methods": {"eV": 0.21, "percent_of_their_mean": 16}, "zero-point_change_eV": -0.02, "rates": {"100 °C": {"prefactor_THz": 33.0, "log10_of_the_rate_per_second": {"r²SCAN": -3.0, "HSE06": -3.6, "DD-PBE0": -3.7, "HISS": -5.8}, "range_in_decades": 2.8}, "250 °C": {"prefactor_THz": 33.0, "log10_of_the_rate_per_second": {"r²SCAN": 1.7, "HSE06": 1.3, "DD-PBE0": 1.2, "HISS": -0.3}, "range_in_decades": 2.0}, "400 °C": {"prefactor_THz": 32.0, "log10_of_the_rate_per_second": {"r²SCAN": 4.4, "HSE06": 4.0, "DD-PBE0": 4.0, "HISS": 2.8}, "range_in_decades": 1.6}}}], "notes": ["At the start, relaxing in HSE06 led to another structure, with a move of 0.9 Å, so that has no value."]}, {"charge": "0", "start": {"vacant_O_site_in_the_perfect_film": {"its_metals_(and_how_many_O_each_has)": "Sn at 2.04 Å (6 O), Sn at 2.07 Å (6 O), In at 2.15 Å (5 O)", "Bader_charge_e": -1.3, "electron's_potential_energy_over_the_mean_at_O_eV": 0.18}, "trapped_electrons": {"of_the_highest_filled_level": "Sn with 5 O has 12% (and gains 0.46 e), Sn with 5 O has 10% (and gains 0.38 e), In with 4 O has 6% (and gains 0.18 e)", "closest_of_those_metals": "Sn–In at 3.19 Å, against 3.15 in the perfect film"}}, "search": "12 relaxations at neighbouring places, 14 NEBs and 12 saddles", "ionising": "It can give electrons to the conduction band. In r²SCAN the lowest such way found has its top 0.00 eV over the start. That is only an upper bound, and has no rate, since the band lies well over its true edge at this k-point.", "hops": "None with a converged saddle and its electrons trapped all the way was found within about 3.5 eV, which doesn't show that there is none.", "notes": ["The search went on past any minimum in which its electrons stayed on the same two metals, or in the same lone pair of a Sn, Sb or Ge, and counted that as its own site."]}], "note_on_the_runs": "A run of rough relaxations has up to four, with the time of all and the steps of the longest.", "run_times": ["rough r²SCAN relaxations of a search, in our DFT code, 6 runs (149 atoms): 431 to 905 s each on 4 vCPUs (AMD EPYC, Intel Xeon).", "rough r²SCAN bands, with their saddles and descents, in our DFT code, 31 runs (149 atoms): 193 to 3,157 s each on 4 vCPUs (AMD EPYC, Intel Xeon).", "r²SCAN saddle search and single point, in our DFT code, 3 runs (149 atoms): 247 to 607 s each on 8 vCPUs (AMD EPYC, Intel Xeon).", "single points in HSE06, DD-PBE0, HISS, with the search for lower states, in our DFT code, 6 runs (149 atoms): 463 to 640 s each on 16 vCPUs (AMD EPYC).", "HSE06 saddle search and single point, in our DFT code, 3 runs (149 atoms): 637 to 1,336 s each on 16 vCPUs (AMD EPYC, Intel Xeon).", "r²SCAN relaxation and single point, in our DFT code, 4 runs (149 atoms): 163 to 421 s each on 8 vCPUs (AMD EPYC, Intel Xeon).", "HSE06 relaxation and single point, in our DFT code, 3 runs (149 atoms): 395 to 567 s each on 16 vCPUs (AMD EPYC).", "the whole cell's rough r²SCAN force constants, by finite differences, in our DFT code, 4 runs (149 atoms): 153 to 188 s each on one H100."]}